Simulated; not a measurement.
{"property": "nucleation of a metal on a surface: a small cluster, flat against heaped", "metal": "Ti", "atoms": 3, "substrate": "monolayer h-BN", "series": ["Ti clusters on monolayer h-BN, by the number of atoms", "Clusters of 3 atoms on monolayer h-BN, by the metal", "Clusters of 3 Ti atoms, by the substrate"], "slab": "It's one free-standing layer. Its cell has 50 atoms.", "method": "Plane-wave PAW DFT, with a dipole correction, a 2×2 k-mesh and 0.03 eV of Gaussian smearing, from which the energies are extrapolated to none. r²SCAN+rVV10 (cutoff 510 eV) chose the structures. PBEsol (510 eV) and rev-vdW-DF2 (510 eV) relaxed those again wherever they give a value, with no wider search. Each of these has its own lattice constant. In the DFT code each final energy had a search for lower electronic states with collinear spins, which doesn't try every magnetic order. There is no spin–orbit, zero-point or thermal term, and no vibrations were calculated. The free atom is in each method's lowest state, which needn't be the real atom's.", "search": "The learned potentials PET-MAD-S v1.6.0 and PET-OMat-S v1.0.0 (with D3) and a third one relaxed 370 random, grown and altered starts, and any that split or came within 4.3 Å of its periodic image was dropped. r²SCAN+rVV10 at 450 eV on a 1×1 k-mesh shifted off Γ began to relax 18 of their low structures, and went on with 5, of which 2 had the full settings. A potential also chose some of the relaxations' steps, but every structure here ends on DFT's own forces (at most 0.06 eV/Å, or 0.08 in the other relaxed methods).", "definitions": "A cluster is heaped if an atom sits on top of others, or stands over 1.2 Å above one and clearly further from the slab, so an upright one counts. Any other is called flat, and can be tilted, puckered or even three-dimensional. Either may be a saddle. One under which a bond of the slab has parted counts apart, as reacted. Reactions, alloying and defects weren't searched for. But for their difference, the energies are of the lower of flat and heaped, and a positive binding is a gain.", "known_errors": "This method missed our own marks against measurements. In r²SCAN+rVV10, dimers' binding on metals had a median error of 47% (0.09 eV; always guessing the measured median gives 34%), too strong in 6 of 14, with the right sign in 10 of 11 changes over 0.1 eV. Lone atoms' binding, nearly all on metals, had a median error of 26% (0.53 eV; always guessing the measured median gives 15%), too strong in 21 of 26, with the right sign in 48 of 62 changes over 0.1 eV. Whether the flat cluster of six is the lower gave the observed wetting in 50 of 59 pairs, and wrongly said 'wets' in 9 and 'does not wet' in 0, while guessing that metals alone are wetted gets 50. No nitride, silica or passivated face was among these. A search of twice the effort from another seed, on 25 random pairs of this sort, ended over 0.1 eV lower for 8 of 129 structures and as much higher for 1 (by at most 1.2 eV, or 11% of that one's binding against free atoms). It found 6 forms that the first hadn't, and missed 3. With a denser mesh (and a metal one layer thicker) or a wider sheet, the binding per atom of 12 clusters of four against free atoms moved by at most 0.09 eV (2%). Heaped less flat moved by at most 0.11 eV (10% of its mean size), but for one case whose new search missed the lowest heap, by 2.0 eV.", "energies_eV": {"heaped less flat, for the whole cluster (positive if flat is lower)": {"r²SCAN+rVV10": 1.25, "PBEsol": 1.6}, "binding per atom, against lone adatoms": {"r²SCAN+rVV10": 1.35, "PBEsol": 2.11, "rev-vdW-DF2": 1.94}, "binding of the last atom, against a lone adatom": {"r²SCAN+rVV10": 2.85, "PBEsol": 3.89, "rev-vdW-DF2": 3.45}, "energy per atom over the bulk metal": {"r²SCAN+rVV10": 2.69, "PBEsol": 2.59, "rev-vdW-DF2": 2.52}, "binding per atom, against free atoms": {"r²SCAN+rVV10": 2.18, "PBEsol": 3.23, "rev-vdW-DF2": 2.86}}, "agreement_on_the_sign": {"heaped less flat, for the whole cluster (positive if flat is lower)": "all 2 methods agree", "binding per atom, against lone adatoms": "all 3 methods agree"}, "changes_of_form": ["In rev-vdW-DF2 the heaped cluster became flat."], "structures_in_r²SCAN+rVV10": {"surface_cell_ang": [[12.5, 0.0], [6.25, 10.82]], "flat": {"shape": "planar", "raised_atoms": 0, "distances_between_neighbours_ang": [2.4, 2.4, 2.4], "each_atom's_nearest_in_the_slab_ang": ["N 2.15, B 2.40, B 2.40", "N 2.15, B 2.40, B 2.40", "N 2.15, B 2.40, B 2.40"], "heights_over_the_clean_slab's_highest_atom_but_H_ang": [2.35, 2.35, 2.35], "largest_move_of_a_slab_atom_but_H_ang": 0.42, "bader_charge_e": 1.49, "atoms'_Hirshfeld_moments_muB": [0.7, 0.7, 0.7], "moment_of_the_cell_muB": 2.0, "highest_filled_and_lowest_empty_level_on_the_mesh_from_the_vacuum_eV": [-3.53, -2.18], "binding_within_the_cluster_lifted_off_and_frozen_eV": 3.76, "binding_of_that_frozen_cluster_to_the_slab_eV": 2.79, "distance_to_its_periodic_image_ang": 10.1, "atoms_from_its_middle_ang": ["Ti 0.00 1.39 0.00", "Ti 1.20 -0.69 0.00", "Ti -1.20 -0.69 0.00"], "nearest_slab_atoms_ang": ["N 0.00 1.47 -2.14", "N 1.28 -0.74 -2.14", "N -1.28 -0.74 -2.14", "B 1.27 0.73 -1.93", "B 0.00 -1.47 -1.93", "B -1.27 0.73 -1.93", "B 0.00 2.90 -2.32", "B 2.51 -1.45 -2.32", "B -2.51 -1.45 -2.32", "N 2.52 1.46 -2.23", "N -2.53 1.46 -2.23", "N 0.00 -2.92 -2.23"]}, "heaped": {"shape": "planar", "raised_atoms": 1, "distances_between_neighbours_ang": [2.23, 2.45, 2.47], "each_atom's_nearest_in_the_slab_ang": ["N 2.34, B 2.39", "B 2.19, N 2.39, N 2.49", "B 3.71"], "heights_over_the_clean_slab's_highest_atom_but_H_ang": [2.45, 2.13, 3.9], "largest_move_of_a_slab_atom_but_H_ang": 0.36, "bader_charge_e": 0.84, "atoms'_Hirshfeld_moments_muB": [1.0, 1.2, 1.6], "moment_of_the_cell_muB": 4.0, "highest_filled_and_lowest_empty_level_on_the_mesh_from_the_vacuum_eV": [-3.22, -2.49], "binding_within_the_cluster_lifted_off_and_frozen_eV": 3.85, "binding_of_that_frozen_cluster_to_the_slab_eV": 1.45, "distance_to_its_periodic_image_ang": 10.3, "atoms_from_its_middle_ang": ["Ti -1.27 0.07 -0.38", "Ti 0.98 -0.82 -0.70", "Ti 0.29 0.75 1.07"], "nearest_slab_atoms_ang": ["B -0.16 -0.24 -2.47", "N -1.42 0.49 -2.67", "N 1.14 0.47 -2.70", "N -0.12 -1.71 -2.74", "B 2.38 -0.23 -2.82", "N 2.37 -1.69 -2.76", "B 1.11 -2.43 -2.83", "B -2.65 -0.24 -2.79", "B -1.39 1.93 -2.76", "N -2.63 -1.69 -2.75"]}}, "lone_adatom": {"binding_against_the_free_atom_eV": {"r²SCAN+rVV10": 0.83, "PBEsol": 1.12, "rev-vdW-DF2": 0.93}, "in_r²SCAN+rVV10": {"each_atom's_nearest_in_the_slab_ang": ["N 2.48, N 2.50, B 2.50, N 2.50, B 2.51, B 2.53"], "heights_over_the_clean_slab's_highest_atom_but_H_ang": [2.07], "largest_move_of_a_slab_atom_but_H_ang": 0.04, "bader_charge_e": 0.38, "atoms'_Hirshfeld_moments_muB": [3.2], "moment_of_the_cell_muB": 4.0, "highest_filled_and_lowest_empty_level_on_the_mesh_from_the_vacuum_eV": [-3.36, -1.95]}}, "free_atom's_unpaired_electrons": {"r²SCAN+rVV10": 4.0, "PBEsol": 4.0, "rev-vdW-DF2": 3.5, "HSE06+D3(BJ)": 2.0}, "bulk_metal_cohesive_energy_eV": {"r²SCAN+rVV10": 4.88, "PBEsol": 5.82, "rev-vdW-DF2": 5.38}, "clean_slab_in_r²SCAN+rVV10": {"band_edges_from_the_vacuum_on_a_3x3_mesh_through_Gamma_eV": [-6.04, -0.84]}, "other_runs": "Those of the lone adatom, the clean slab and the other references are in this pair's record of two atoms, and each smaller cluster's in its own.", "run_times": ["relaxations with a learned potential, and not DFT, 4 runs (53 atoms): 1 to 16 s each on one shared H100.", "search for a cluster's structures on the learned potential PET-MAD-S v1.6.0 (53 atoms): 284 s on 8 vCPUs (Intel Xeon).", "search for a cluster's structures on the learned potential PET-OMat-S v1.0.0 (53 atoms): 209 s on 8 vCPUs (Intel Xeon).", "r²SCAN+rVV10 points of a first look at a cluster, in the DFT code, 9 runs (53 atoms): 43 to 199 s each on 8 vCPUs (AMD EPYC, AMD EPYC 9755, Intel Xeon).", "r²SCAN+rVV10 points of a first look at a cluster (first steps chosen on PET-MAD-S v1.6.0, corrected to them), in the DFT code, 4 runs (53 atoms): 82 to 380 s each on 8 vCPUs (AMD EPYC, Intel Xeon).", "r²SCAN+rVV10 points of a first look at a cluster (first steps chosen on PET-OMat-S v1.0.0, corrected to them), in the DFT code, 5 runs (53 atoms): 48 to 196 s each on 8 vCPUs (AMD EPYC, Intel Xeon).", "r²SCAN+rVV10 points that relax a cluster (first steps chosen on PET-OMat-S v1.0.0, corrected to them), in the DFT code, 2 runs (53 atoms): 33 to 625 s each on 8 vCPUs (AMD EPYC).", "r²SCAN+rVV10 points that relax a cluster (first steps chosen on PET-MAD-S v1.6.0, corrected to them), in the DFT code (53 atoms): 221 s on 8 vCPUs (Intel Xeon).", "r²SCAN+rVV10 points that relax a cluster, in the DFT code, 2 runs (53 atoms): 66 to 133 s each on 8 vCPUs (AMD EPYC).", "r²SCAN+rVV10 points that relax a cluster, with the search for lower states (first steps chosen on PET-OMat-S v1.0.0, corrected to them), in the DFT code (53 atoms): 249 s on 16 vCPUs (Intel Xeon).", "r²SCAN+rVV10 points that relax a cluster, with the search for lower states (first steps chosen on PET-MAD-S v1.6.0, corrected to them), in the DFT code (53 atoms): 347 s on 16 vCPUs (Intel Xeon).", "PBEsol points that relax a cluster, with the search for lower states (first steps chosen on PET-OMat-S v1.0.0, corrected to them), in the DFT code (53 atoms): 92 s on 16 vCPUs (Intel Xeon 6975P-C).", "rev-vdW-DF2 points that relax a cluster, with the search for lower states (first steps chosen on PET-OMat-S v1.0.0, corrected to them), in the DFT code (53 atoms): 283 s on 16 vCPUs (Intel Xeon).", "r²SCAN+rVV10 single points of a cluster lifted off its slab, with the search for lower states, in the DFT code, 2 runs (3 atoms): 352 to 625 s each on 8 vCPUs (Intel Xeon).", "PBEsol points that relax a cluster, with the search for lower states (first steps chosen on PET-MAD-S v1.6.0, corrected to them), in the DFT code (53 atoms): 372 s on 16 vCPUs (Intel Xeon Platinum 8375C).", "rev-vdW-DF2 points that relax a cluster, with the search for lower states (first steps chosen on PET-MAD-S v1.6.0, corrected to them), in the DFT code (53 atoms): 573 s on 16 vCPUs (Intel Xeon)."]}